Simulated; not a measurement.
{"property": "local vibrational modes of a defect", "host": "wurtzite GaN", "formula": "GaN", "defect": "Cd on a site of Ga paired with Si on a site of Ga", "symbol": "Cd_Ga–Si_Ga", "charge": "0", "space_group_of_the_host": "P6_3mc", "series": ["Local modes of Si on a site of Ga paired with another defect, in wurtzite GaN", "Local modes of Cd_Ga–Si_Ga in wurtzite GaN, by charge", "Local modes of Cd_Ga–Si_Ga(0) across hosts"], "method": "Every value is calculated by DFT, and not measured, in the plane-wave PAW program VASP 6.6.1, and is in the meta-GGA r²SCAN unless it's under another method's name. The cell has 72 sites, on the lattice of r²SCAN in our DFT code, with one mean-value k-point, a cutoff of 500 eV and the PAW files Cd_GW, Ga_d_GW, N_GW_new and Si. Each run began with a rough one in PBEsol. The form and spin that it starts from were the lowest at this charge in HSE06, in a search of many sites, shapes and spins in our DFT code, on an earlier build, in which this charge is stable for some Fermi levels. That leaves out states whose carrier spreads into the host's bands. Such a search misses a lower form in about 4% of cases. r²SCAN relaxed that start, and moved the light atom (Si#1) by ±0.02 Å along three axes. The other force constants began as the perfect supercell's in r²SCAN, with guessed springs for new bonds. Those that a local mode needs were then calculated, by further moves along it, until at least 95% of it lay along calculated moves. That analysis is by our own code. To compare methods, the screened hybrid HSE06 and the GGAs PBEsol and RPBE were each set to relax the defect in that cell, and to move it there along the highest of those modes, up to three (only the highest of a degenerate set), allowing for a small change in their shape. All keep that one lattice. Each method's own would change its values. There is no dispersion term, spin–orbit coupling, temperature or zero-point expansion of the lattice.", "lab_check": "For modes of heavier atoms, r²SCAN passed a check against 45 measured lines in semiconductors, with none in an oxide. It found no mode for one. Its harmonic values of the rest were 2.0% off on average and 9% at worst, and its changes between defects in one host were 8% off, with the right sign in 269 of the 270 that were over 3%. HSE06 was about 2% off, and PBEsol and RPBE 3 to 4% too low. Over both H and heavier atoms, 45 isotope shifts were 4.6% off. Most of the measured lines were read in abstracts, reviews and tables, and no mode in a gap of the host's bands was among them.", "known_error": "In 95 defects in oxides, nitrides and other crystals with wide gaps, a cell of about twice this size changed local modes by 0.5% on average and 2.6% at most, but for one that relaxed otherwise. A 2×2×2 k-mesh changed those of about 120 defects by 0.2% on average and 3% at most. Harder PAW files at 950 eV changed 115 defects' modes by 0.5% on average and 7% at most. Moving every atom changed three defects' by at most 0.2%. A mode near a band's edge can count as local in one cell and not in another, and one can be missed if it's weakly localised, above all in a gap, or if it lies mostly on a displaced neighbour. Under 1,000 cm⁻¹ HSE06's values, which come from its forces, are now and then rough. ", "definitions": "A local mode here lies outside the perfect crystal's phonon bands (over 1% above their top, or in a gap and 2.5% clear of them), and has at least 30% of its kinetic energy on the light atoms and their neighbours. The defect's other atoms may have modes of their own, which are given apart, and only where they were calculated and lie over 2% above the bands. The point group is that of the atoms within about 3 Å of the defect, to 0.05 Å. Modes that it makes degenerate are given as one, at their mean, since the cell's shape and its k-points can split them, and can lower the point group too. Wavenumbers are harmonic unless they're called anharmonic, and are for each element's commonest isotope. Whether a mode shows in infrared absorption or Raman scattering isn't calculated. A light atom's force constants and own wavenumbers are with every other atom held, along its three principal axes, and aren't lines of a spectrum. Its quartiles are those of the wavenumbers among which its kinetic energy along that axis is shared once all atoms move. Inside the host's bands these are rough, since they rest mostly on the perfect crystal's force constants, and are no sharp lines. A small v is a vacancy.", "structure_in_r²SCAN": {"shape": "One Cd lies on a 4-fold site of Ga, with 4 N at 2.17 to 2.22 Å. One Si lies on a 4-fold site of Ga, with 4 N at 1.73 to 1.79 Å. Those two atoms are 3.22 Å apart.", "point_group": "C1", "atoms_Å": {"Si#1": "0.000 0.000 0.000", "N#2": "-0.140 1.597 -0.645", "N#3": "-1.436 -0.882 -0.571", "N#4": "1.478 -0.821 -0.573", "N#5": "0.032 0.015 1.794", "Cd#6": "1.625 2.776 0.010", "N#7": "3.403 1.755 -0.705", "N#8": "1.636 2.769 2.181", "Ga#9": "-1.577 2.734 0.019", "Ga#10": "-1.516 -2.766 0.027"}, "largest_force_left_eV/Å": 0.004}, "electrons_in_r²SCAN": {"net_spin_μB": 0, "least_gap_within_one_spin_at_the_k_point_eV": 3.37, "energies_of_other_net_spins_above_it_unrelaxed_eV": {"2 μB": 3.38}}, "top_of_the_host's_phonon_bands_in_r²SCAN": "742 cm⁻¹, from the force constants of a perfect cell of 156 sites. Those lack the long-range field of the longest longitudinal optical waves, which may lie higher, or in a gap. Without that field a gap among the optical bands can also close, and a mode in it then isn't listed.", "local_modes": [{"r²SCAN_wavenumber_cm⁻¹": 862, "degeneracy": 1, "lies": "16% above the host's phonon bands", "motion": "It mainly stretches N#2–Si#1.", "shares_of_its_kinetic_energy": {"N#2": 0.7, "Si#1": 0.23}, "moves_for_a_longest_of_1": {"Si#1": "0.06 -0.37 0.15", "N#2": "-0.14 0.92 -0.38", "N#3": "-0.06 -0.03 -0.02"}, "changes_of_bonds_with_those_moves": {"Si#1–N#2": 1.41, "Si#1–N#4": -0.16, "Si#1–N#5": -0.13}, "direction_of_Si#1's_move": "68° from the c axis", "isotopes_in_r²SCAN": [{"change": "³⁰Si in place of ²⁸Si at Si#1", "wavenumber_cm⁻¹": 855, "shift_cm⁻¹": -6.5}, {"change": "¹⁵N in place of ¹⁴N at N#2", "wavenumber_cm⁻¹": 842, "shift_cm⁻¹": -20.0}], "by_method_cm⁻¹": {"r²SCAN": 862, "HSE06": 864, "PBEsol": 837, "RPBE": 855}, "methods'_range_as_%_of_their_mean": 3.1}, {"r²SCAN_wavenumber_cm⁻¹": 783, "degeneracy": 1, "lies": "6% above the host's phonon bands, but so near them that the longest longitudinal optical waves, which the cell lacks, may reach it", "motion": "It mainly stretches N#3–Si#1.", "shares_of_its_kinetic_energy": {"N#3": 0.6, "Si#1": 0.18}, "moves_for_a_longest_of_1": {"Si#1": "0.31 0.21 0.09", "N#3": "-0.75 -0.61 -0.26", "N#4": "-0.03 -0.06 -0.01", "N#5": "-0.06 -0.05 0.06", "N#7": "0.08 0.12 0.00", "N#8": "0.08 0.15 0.03"}, "changes_of_bonds_with_those_moves": {"Si#1–N#3": 1.38, "Si#1–N#4": -0.13}, "isotopes_in_r²SCAN": [{"change": "³⁰Si in place of ²⁸Si at Si#1", "wavenumber_cm⁻¹": 779, "shift_cm⁻¹": -4.5}, {"change": "¹⁵N in place of ¹⁴N at N#3", "wavenumber_cm⁻¹": 767, "shift_cm⁻¹": -16.3}], "by_method_cm⁻¹": {"r²SCAN": 783, "HSE06": 787, "PBEsol": 761, "RPBE": 777}, "methods'_range_as_%_of_their_mean": 3.4}, {"r²SCAN_wavenumber_cm⁻¹": 770, "degeneracy": 1, "lies": "4% above the host's phonon bands, but so near them that the longest longitudinal optical waves, which the cell lacks, may reach it", "motion": "It mainly stretches N#4–Si#1.", "shares_of_its_kinetic_energy": {"N#4": 0.56, "Si#1": 0.15, "N#5": 0.02, "N#7": 0.02}, "moves_for_a_longest_of_1": {"Si#1": "-0.30 0.17 0.11", "N#2": "0.03 0.13 -0.09", "N#3": "-0.07 -0.12 -0.06", "N#4": "0.81 -0.48 -0.33", "N#5": "0.07 -0.04 0.17", "N#7": "-0.04 -0.18 0.02", "N#8": "0.13 0.07 0.01"}, "changes_of_bonds_with_those_moves": {"Si#1–N#4": 1.36}, "isotopes_in_r²SCAN": [{"change": "³⁰Si in place of ²⁸Si at Si#1", "wavenumber_cm⁻¹": 766, "shift_cm⁻¹": -3.8}, {"change": "¹⁵N in place of ¹⁴N at N#4", "wavenumber_cm⁻¹": 756, "shift_cm⁻¹": -13.6}], "by_method_cm⁻¹": {"r²SCAN": 770, "HSE06": 774, "PBEsol": 748, "RPBE": 765}, "methods'_range_as_%_of_their_mean": 3.5}, {"r²SCAN_wavenumber_cm⁻¹": 760, "degeneracy": 1, "lies": "2% above the host's phonon bands, but so near them that the longest longitudinal optical waves, which the cell lacks, may reach it", "motion": "It mainly stretches N#5–Si#1.", "shares_of_its_kinetic_energy": {"N#5": 0.43, "Si#1": 0.14, "N#7": 0.04, "N#8": 0.03}, "moves_for_a_longest_of_1": {"Si#1": "0.00 -0.02 -0.40", "N#2": "-0.04 0.14 0.06", "N#3": "-0.08 -0.04 0.07", "N#4": "0.08 -0.06 0.06", "N#5": "0.02 0.01 1.00", "N#7": "0.16 0.26 -0.01", "N#8": "-0.13 -0.20 0.05"}, "changes_of_bonds_with_those_moves": {"Si#1–N#5": 1.4}, "isotopes_in_r²SCAN": [{"change": "³⁰Si in place of ²⁸Si at Si#1", "wavenumber_cm⁻¹": 756, "shift_cm⁻¹": -3.4}, {"change": "¹⁵N in place of ¹⁴N at N#5", "wavenumber_cm⁻¹": 750, "shift_cm⁻¹": -9.7}]}, {"r²SCAN_wavenumber_cm⁻¹": 519, "degeneracy": 1, "lies": "in the gap between the host's phonon bands, from 342 to 538 cm⁻¹", "motion": "It's mostly a motion of other atoms, with under a tenth of its kinetic energy on Si#1.", "shares_of_its_kinetic_energy": {"N#7": 0.25, "N#5": 0.17, "N#4": 0.14, "N#8": 0.11, "N#3": 0.1}, "moves_for_a_longest_of_1": {"Si#1": "-0.11 -0.01 0.03", "N#2": "0.16 0.10 0.19", "N#3": "0.26 -0.14 -0.57", "N#4": "0.40 0.54 0.35", "N#5": "-0.65 -0.48 0.03", "Cd#6": "-0.06 0.04 0.06", "N#7": "0.84 -0.41 -0.36", "N#8": "0.01 -0.11 -0.65"}}, {"r²SCAN_wavenumber_cm⁻¹": 499, "degeneracy": 1, "lies": "in the gap between the host's phonon bands, from 342 to 538 cm⁻¹", "motion": "It's mostly a motion of other atoms, with under a tenth of its kinetic energy on Si#1.", "shares_of_its_kinetic_energy": {"N#2": 0.55, "N#4": 0.11, "N#3": 0.1, "N#8": 0.05, "N#5": 0.05}, "moves_for_a_longest_of_1": {"Si#1": "-0.06 -0.07 -0.04", "N#2": "0.85 0.28 0.45", "N#3": "-0.24 0.33 -0.12", "N#4": "-0.26 -0.35 -0.12", "N#5": "-0.06 -0.29 -0.01", "Cd#6": "-0.05 -0.02 -0.03", "N#7": "0.12 -0.08 -0.04", "N#8": "0.02 -0.01 0.30", "Ga#9": "-0.06 0.02 0.00"}, "isotopes_in_r²SCAN": [{"change": "¹⁵N in place of ¹⁴N at N#2", "wavenumber_cm⁻¹": 489, "shift_cm⁻¹": -9.9}]}, {"r²SCAN_wavenumber_cm⁻¹": 407, "degeneracy": 1, "lies": "in the gap between the host's phonon bands, from 342 to 538 cm⁻¹", "shares_of_its_kinetic_energy": {"Si#1": 0.42, "N#2": 0.11, "N#4": 0.08, "Ga#9": 0.07, "N#5": 0.06, "N#3": 0.05}, "moves_for_a_longest_of_1": {"Si#1": "0.53 -0.78 0.32", "N#2": "0.06 -0.67 0.24", "N#3": "0.30 -0.35 0.13", "N#4": "0.47 -0.40 0.08", "N#5": "0.25 -0.39 0.25", "N#8": "-0.02 -0.03 0.06", "Ga#9": "-0.16 0.20 0.04", "Ga#10": "0.02 0.11 -0.02"}, "changes_of_bonds_with_those_moves": {"Si#1–N#2": 0.18, "Si#1–N#4": -0.15}, "direction_of_Si#1's_move": "71° from the c axis", "isotopes_in_r²SCAN": [{"change": "³⁰Si in place of ²⁸Si at Si#1", "wavenumber_cm⁻¹": 401, "shift_cm⁻¹": -5.9}]}, {"r²SCAN_wavenumber_cm⁻¹": 398, "degeneracy": 1, "lies": "in the gap between the host's phonon bands, from 342 to 538 cm⁻¹", "shares_of_its_kinetic_energy": {"Si#1": 0.43, "N#5": 0.11, "N#4": 0.09, "N#3": 0.05, "N#2": 0.03}, "moves_for_a_longest_of_1": {"Si#1": "0.46 -0.05 -0.89", "N#2": "0.16 0.11 -0.31", "N#3": "0.24 -0.04 -0.40", "N#4": "0.42 -0.08 -0.48", "N#5": "0.19 -0.10 -0.67", "Ga#9": "-0.05 0.04 0.02"}, "changes_of_bonds_with_those_moves": {"Si#1–N#4": -0.15, "Si#1–N#5": 0.21}, "direction_of_Si#1's_move": "28° from the c axis", "isotopes_in_r²SCAN": [{"change": "³⁰Si in place of ²⁸Si at Si#1", "wavenumber_cm⁻¹": 392, "shift_cm⁻¹": -6.0}]}, {"r²SCAN_wavenumber_cm⁻¹": 388, "degeneracy": 1, "lies": "in the gap between the host's phonon bands, from 342 to 538 cm⁻¹", "shares_of_its_kinetic_energy": {"Si#1": 0.4, "N#3": 0.12, "N#2": 0.09, "Ga#10": 0.07, "N#4": 0.06, "N#5": 0.05}, "moves_for_a_longest_of_1": {"Si#1": "0.72 0.61 0.33", "N#2": "0.46 0.48 0.15", "N#3": "0.61 0.36 0.26", "N#4": "0.43 0.27 0.16", "N#5": "0.27 0.28 0.27", "Cd#6": "-0.07 -0.07 -0.02", "N#7": "0.06 0.00 -0.01", "N#8": "-0.01 0.04 0.06", "Ga#9": "0.00 -0.06 0.00", "Ga#10": "-0.09 -0.25 0.03"}, "changes_of_bonds_with_those_moves": {"Si#1–N#3": 0.24}, "direction_of_Si#1's_move": "71° from the c axis", "isotopes_in_r²SCAN": [{"change": "³⁰Si in place of ²⁸Si at Si#1", "wavenumber_cm⁻¹": 382, "shift_cm⁻¹": -5.4}]}], "light_atoms_in_r²SCAN": [{"atom": "Si#1", "neighbours_Å": {"N#2": 1.728, "N#3": 1.779, "N#4": 1.785, "N#5": 1.794}, "principal_axes": [{"axis": "-0.15 0.93 -0.34", "force_constant_eV/Å²": 34.7, "own_wavenumber_cm⁻¹": 581, "quartiles_cm⁻¹": [410, 410, 780]}, {"axis": "0.99 0.16 0.00", "force_constant_eV/Å²": 29.2, "own_wavenumber_cm⁻¹": 532, "quartiles_cm⁻¹": [390, 400, 660]}, {"axis": "-0.05 0.33 0.94", "force_constant_eV/Å²": 27.9, "own_wavenumber_cm⁻¹": 521, "quartiles_cm⁻¹": [390, 400, 660]}]}], "bonds_by_method_Å": {"mean from Si#1 to N#2, N#3, N#4 and N#5": {"r²SCAN": 1.772, "HSE06": 1.773, "PBEsol": 1.781, "RPBE": 1.772}}, "host_crystal": {"primitive_cell_Å": ["3.1839 0.0000 0.0000", "-1.5920 2.7574 0.0000", "0.0000 0.0000 5.1846"], "supercell_matrices": {"72 sites": [[-2, 1, 1], [2, -1, 1], [3, 3, 1]]}}, "run_times": ["r²SCAN relaxation, force constants and local modes, in VASP, in the small cell (72 atoms): 9,822 s on 16 vCPUs (AMD EPYC).", "HSE06 relaxation and displacements, in VASP, in the small cell (72 atoms): 2,908 s on 32 vCPUs (AMD EPYC).", "PBEsol relaxation and displacements, in VASP, in the small cell (72 atoms): 622 s on 16 vCPUs (Intel Xeon).", "RPBE relaxation and displacements, in VASP, in the small cell (72 atoms): 582 s on 16 vCPUs (Intel Xeon).", "r²SCAN single point at another spin, in VASP, in the small cell (72 atoms): 243 s on 16 vCPUs (AMD EPYC)."]}